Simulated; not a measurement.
{"series": "Adsorption of the hydrogen halides on hydroxylated MgO(111), with 13.1 bridging OH per nm²", "what_changes": "the halogen", "about": "These values are gathered from the members' own records, and the series may have further members that aren't given here. A pair of members is compared in the methods that have both. The methods disagree on it if two put it in opposite orders, each by more than any stated margin, and it's otherwise too close to tell if one is within that margin. Signs are counted likewise. A percentage is null where the mean size is within the margin. Agreement between methods doesn't show that they're right.", "quantities": [{"quantity": "adsorption energy, in eV", "methods_and_checks": ["Plane-wave PAW DFT, with one adsorbate in a periodic slab's cell. A learned potential proposed the poses, r²SCAN+rVV10 relaxed the best, and the other functionals took its lowest structure, which they relaxed again on metals and left as it was elsewhere, so another form may be lower in them. Each value is for the lowest structure found in which the adsorbate stays whole, counted from the clean slab and the free adsorbate, and is negative for binding. A member that reacted in every start, or in effect in its lowest structure, is missing. Reactions weren't searched for and no barrier was calculated, so a member with no remark on a lower product may be only metastable too. Members can also differ in their cell, as each one's coverage shows, and unlike surfaces in their slab's thickness and in how fully they're ended."], "members": [{"member": "HF", "note": "1.1 per nm²; hydrogen-bonded; the search also met a lower product of a reaction, at -1.55 eV in r²SCAN+rVV10; its class is unchecked against measurements", "r²SCAN+rVV10": -0.88, "rev-vdW-DF2": -0.83, "RPBE-D3": -0.87, "HSE06-D3": -0.84, "ωB97M-V": -0.77}, {"member": "HCl", "note": "1.1 per nm²; no bond to the surface; the search also met a lower product of a reaction, at -1.10 eV in r²SCAN+rVV10; its class is unchecked against measurements", "r²SCAN+rVV10": -0.15, "rev-vdW-DF2": -0.13, "RPBE-D3": -0.17, "HSE06-D3": -0.19, "ωB97M-V": -0.15}, {"member": "HBr", "note": "1.1 per nm²; hydrogen-bonded; the search also met a lower product of a reaction, at -1.28 eV in r²SCAN+rVV10; its class is unchecked against measurements", "r²SCAN+rVV10": -0.2, "rev-vdW-DF2": -0.17, "RPBE-D3": -0.24, "HSE06-D3": -0.27, "ωB97M-V": -0.2}], "agreement": {"margin": 0.05, "all methods": {"on_each_member's_sign": {"agree": 3, "disagree": 0}, "on_each_pair's_order": {"agree": 2, "disagree": 0, "too_close_to_tell": 1}}, "rev-vdW-DF2 against r²SCAN+rVV10": {"on_each_member's_sign": {"agree": 3, "disagree": 0}, "on_each_pair's_order": {"agree": 2, "disagree": 0, "too_close_to_tell": 1}, "mean_difference": 0.0333, "mean_absolute_difference_as_percent_of_the_mean_size": 8.1, "mean_absolute_difference_in_changes_between_members_as_percent_of_their_mean_size": 4.1}, "RPBE-D3 against r²SCAN+rVV10": {"on_each_member's_sign": {"agree": 3, "disagree": 0}, "on_each_pair's_order": {"agree": 2, "disagree": 0, "too_close_to_tell": 1}, "mean_difference": -0.0167, "mean_absolute_difference_as_percent_of_the_mean_size": 5.7, "mean_absolute_difference_in_changes_between_members_as_percent_of_their_mean_size": 6.8}, "HSE06-D3 against r²SCAN+rVV10": {"on_each_member's_sign": {"agree": 3, "disagree": 0}, "on_each_pair's_order": {"agree": 2, "disagree": 0, "too_close_to_tell": 1}, "mean_difference": -0.0233, "mean_absolute_difference_as_percent_of_the_mean_size": 12.2, "mean_absolute_difference_in_changes_between_members_as_percent_of_their_mean_size": 15.1}, "ωB97M-V against r²SCAN+rVV10": {"on_each_member's_sign": {"agree": 3, "disagree": 0}, "on_each_pair's_order": {"agree": 2, "disagree": 0, "too_close_to_tell": 1}, "mean_difference": 0.0367, "mean_absolute_difference_as_percent_of_the_mean_size": 8.9, "mean_absolute_difference_in_changes_between_members_as_percent_of_their_mean_size": 15.1}}}]}